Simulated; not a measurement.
{"series": "Competing phases: perovskite SrTiO₃ with 1 M for Sr and 1 Al for Ti in 8 formula units, with its cations in a quasi-random order, stress-free", "what_changes": "M", "about": "These values are gathered from the members' own records, and the series may have further members that aren't given here. A pair of members is compared in the methods that have both. The methods disagree on it if two put it in opposite orders, each by more than any stated margin, and it's otherwise too close to tell if one is within that margin. Signs are counted likewise. A percentage is null where the mean size is within the margin. Agreement between methods doesn't show that they're right.", "quantities": [{"quantity": "its energy over the compounds into which it could split, in meV per formula unit", "methods_and_checks": ["DFT in VASP at 0 K, in small ordered cells, from structures that the learned potential PET-MAD proposed. Each functional has its own relaxations, but for HSE06, which is on the r²SCAN+rVV10 structures. For such cells it has no check against measurements. A doped cell is one arrangement in one shape of cell, either of which can decide the sign of a change."], "members": [{"member": "La", "r²SCAN+rVV10": 25.2, "PBEsol": 18.9, "LDA": 16.4, "HSE06": 28.4}, {"member": "Nd", "r²SCAN+rVV10": 45.4, "PBEsol": 37.2, "LDA": 33.9, "HSE06": 48.4}, {"member": "Y", "r²SCAN+rVV10": 104.5, "PBEsol": 92.1, "LDA": 88.6, "HSE06": 108.5}], "agreement": {"margin": 1.5, "all methods": {"on_each_member's_sign": {"agree": 3, "disagree": 0}, "on_each_pair's_order": {"agree": 3, "disagree": 0}}, "PBEsol against r²SCAN+rVV10": {"on_each_member's_sign": {"agree": 3, "disagree": 0}, "on_each_pair's_order": {"agree": 3, "disagree": 0}, "mean_difference": -8.97, "mean_absolute_difference_as_percent_of_the_mean_size": 15.4, "mean_absolute_difference_in_changes_between_members_as_percent_of_their_mean_size": 7.7}, "LDA against r²SCAN+rVV10": {"on_each_member's_sign": {"agree": 3, "disagree": 0}, "on_each_pair's_order": {"agree": 3, "disagree": 0}, "mean_difference": -12.1, "mean_absolute_difference_as_percent_of_the_mean_size": 20.7, "mean_absolute_difference_in_changes_between_members_as_percent_of_their_mean_size": 9.0}, "HSE06 against r²SCAN+rVV10": {"on_each_member's_sign": {"agree": 3, "disagree": 0}, "on_each_pair's_order": {"agree": 3, "disagree": 0}, "mean_difference": 3.4, "mean_absolute_difference_as_percent_of_the_mean_size": 5.8, "mean_absolute_difference_in_changes_between_members_as_percent_of_their_mean_size": 1.3}}}]}